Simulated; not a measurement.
{"formula": "Zr2Rh5Si", "space_group": "Pbam", "property": "orbital make-up of the electronic states", "method": {"name": "r²SCAN, with Löwdin's projections of the states", "program": "our DFT code", "known_error": "In our tests on 61 crystals, our DFT code and VASP agreed within 0.05 eV on a centre and 1 point on a share nine times in ten, but another choice of orbitals often changes a share by 10 to 60% of itself, and typically moves a centre by 0.1 eV, or by 0.3 for an early metal's d and 0.7 for a metal's p."}, "notes": ["Our DFT code projects the states on free atoms' orbitals, made orthogonal by Löwdin's method, and our own script averages over energy, so counts and shares are approximate.", "A shell's centre is the mean energy of the middle 80% of its filled states, over all its element's atoms, and its marks are the means around their 10% and 90% points. Its count includes its share of the bonds, so a formally empty shell has one too.", "Energies are from the Fermi level, and states are counted down to −12 eV, or −17 for Zr 4d and Si 3p. A shell may have gaps between its marks, so its centre is a mean and needn't be a level. Weight in a distant band can pull a mark far out, and the centre too.", "Densities of states are of both spins, and are converged to about 5%, except beside narrow peaks and in dips. Those at the Fermi level are averaged over about 0.1 eV, so beside a steep edge they take in its tail.", "The rest of the states lies in shells that aren't named, such as most elements' outer s, or in no orbital, as between the atoms. Most metals' empty p shells aren't projected on, so their neighbours' counts and shares take in part of that weight."], "structure": {"cell": {"a": 5.543, "b": 10.829, "c": 3.999}, "sites": [["Zr", "4g", 0.1789, 0.1406, 0], ["Rh", "2b", 0, 0, 0.5], ["Rh", "4g", 0.1816, 0.3972, 0], ["Rh", "4h", 0.0681, 0.7417, 0.5], ["Si", "2d", 0, 0.5, 0.5]], "relaxed_in": "r²SCAN", "starting_structure": "a guess, made by putting other elements into another crystal's structure, and relaxing or resizing it with learned potentials"}, "values": {"filled_shells": {"Zr 4d": {"electrons_per_atom": 2.9, "centre_eV": -3.3, "lower_mark_eV": -5.3, "upper_mark_eV": -1.1}, "Rh 4d": {"electrons_per_atom": 8.3, "centre_eV": -2.81, "lower_mark_eV": -4.8, "upper_mark_eV": -1.0}, "Si 3p": {"electrons_per_atom": 2.8, "centre_eV": -4.23, "lower_mark_eV": -5.8, "upper_mark_eV": -1.3}}, "states_at_the_fermi_level_per_eV_per_atom": 0.43, "mean_states_per_eV_per_atom_in_ranges_from_the_fermi_level": {"−1.5 to 0 eV": 0.82, "−0.3 to 0 eV": 0.47, "0 to 0.3 eV": 0.35, "0 to 1.5 eV": 0.31}, "shares_at_the_fermi_level_percent": {"Rh 4d": 78, "Zr 4d": 8, "Si 3p": 4, "the rest": 9}, "states_at_the_fermi_level_per_eV_per_atom_of_its_element": {"Zr 4d": 0.15, "Rh 4d": 0.54, "Si 3p": 0.14}}, "ground_state": {"method": "r²SCAN", "program": "our DFT code", "energy_above_hull_meV_per_atom": 0, "magnetic_order": "none"}, "notes_on_the_results": {"notes": ["Within 1.5 eV of the Fermi level the density of states, per eV and atom and averaged over about 0.1 eV, is highest (1.27) at the lower end of that range. Within 1.5 eV of the Fermi level it is lowest (0.028) at +0.55 eV."]}, "run_times": {"this_property": ["Our DFT code, r²SCAN single point with density of states (16 atoms, 252 k-points, 1,224-point k-mesh for the density of states): 36 s on 16 vCPUs (AMD EPYC)."]}}